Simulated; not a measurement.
{"property": "ideal shear strength", "host": "GaN", "host_structure": "wurtzite", "load": "shear on (1 0 -1 0) along [-1 2 -1 0]", "guest": "Be on 1 of 8 Ga sites", "cell": "Ga7BeN8", "series": ["The ideal strength of wurtzite GaN in shear on (1 0 -1 0) along [-1 2 -1 0], with a guest on 1 of 8 Ga sites", "The ideal strength of wurtzite GaN in shear on (1 0 -1 0) along [-1 2 -1 0], by its share of Be on Ga sites"], "definition": "The crystal's (1 0 -1 0) planes, whose normal is z, are sheared evenly towards [-1 2 -1 0], which is x, with its atoms and the other five stresses relaxed. The guests form an ordered, neutral superlattice, whether or not so much would dissolve. Its planes of guests can set the peak, so a random solution's strength may be quite different. The ideal strength is the first peak of the true stress against the engineering strain, along a path that keeps the cell's periodicity and the symmetry that the load leaves. It is an upper bound for a crystal with no defects, and real ones usually fail far below it.", "method": "r²SCAN, PBEsol and RPBE each relaxed the crystal and followed its own path, in VASP 6.6.1 (a patched build), in a cell of 16 atoms with 576 k-points and Gaussian smearing of 0.1 eV. All values are from plane waves to 600 eV and the PAW datasets Ga_h, Be and N_GW_new. Stresses were corrected for the basis's Pulay stress. An optimiser of ours relaxed whatever the load's symmetry leaves free, until what was left should change the stress by about 1% or 0.02 GPa, though a point, even the peak, can be some 6% high where the crystal is about to give way. The highest point was then nudged, within that symmetry, and relaxed again more tightly. A fall of under 2% or 0.1 GPa isn't counted as a peak. The peak is the highest calculated point, so its strain can be off by half a step, and its stress can be about 2% low. HSE06 is a single point at r²SCAN's peak, on 27 k-points. Its stress is the slope of its energy along that path, with r²SCAN's change to the finer mesh added, so it only estimates its own peak. The runs had no spin, and at the highest stress a start from parallel moments found no lower state. With no load, the cell was also relaxed from a shake, which found nothing over 0.015 eV lower. It was then relaxed with each unlike bond of the guest pulled open by 1 Å, which found nothing over 0.01 eV lower. The pure host's path, on its own usual k-mesh, was tested near its highest stress, and further back if it was unstable there. The test took the phonons by finite displacements (Phonopy), at the 8 wavevectors of a supercell of 32 atoms with 64 k-points, and long waves in every direction from the elastic constants under that stress. It misses instabilities at other wavevectors, and any that has healed by that strain. Wavevectors are in the conventional cell's reciprocal vectors. Gaps are those on the k-mesh. There is no spin–orbit coupling, zero-point motion or temperature.", "known_errors": "Values of this sort haven't been checked against measurements. In a sample of cases, a finer k-mesh with less smearing moved most peaks by under 1%, but several metals' by up to 7%. Where a curve pauses, the mesh can also decide whether that pause counts as the first peak, and so change the value severalfold. Single points in a second code, our DFT code, on the same structures gave most peak stresses within 2%, and all over 1 GPa within 6%. Where PBEsol's peak was estimated in the same way as HSE06's, as a test, it missed that functional's own by 1% at the median, but by over 10% in a few cases. With free carriers the first slope is less certain than the peak. On the finer mesh with less smearing it rose by 6% with B in Si, though it didn't move with Si in AlN.", "doubts": ["Some of these results are doubtful; see the notes after them."], "peak_stress_GPa": {"r2SCAN": 19.2, "PBEsol": 18.0, "RPBE": 17.4, "HSE06": 19.1}, "agreement": "The methods span 1.8 GPa, or 10% of their mean size.", "strain_at_the_peak_percent": {"r2SCAN": 27.1, "PBEsol": 28.0, "RPBE": 28.0}, "how_the_path_ends": {"r2SCAN": "The stress falls steeply or the crystal gives way between the peak and a strain of 27.6%.", "PBEsol and RPBE": "The stress passes through a smooth peak."}, "earlier_instability": "Whether a distortion that the path forbids sets in earlier wasn't tested. In r²SCAN, in the pure host, no tested phonon or long wave is clearly unstable at a strain of 24.5%, where the stress is 98% of its highest.", "pure_host_peak_stress_on_the_same_k_points_GPa": {"r2SCAN": 20.7, "PBEsol": 19.2, "RPBE": 18.6}, "change_from_the_pure_host_percent": {"r2SCAN": -7.2, "PBEsol": -6.4, "RPBE": -6.2}, "agreement_on_the_change": "The methods agree on the sign. They span 1 percentage points, or 15% of their mean size.", "unstrained_crystal": {"space_group": "P3m1 (156)", "conventional_cell_to_which_the_indices_refer_as_a_mean_over_the_supercell": {"r2SCAN": {"a_ang": 3.143, "c_ang": 5.124, "gamma": 120.0}, "PBEsol": {"a_ang": 3.139, "c_ang": 5.122, "gamma": 120.0}, "RPBE": {"a_ang": 3.198, "c_ang": 5.211, "gamma": 120.0}}, "volume_that_the_guest_adds_good_to_about_1_r2SCAN_ang3": -7.4, "structure_r2SCAN": {"cell_ang": [[0.0, 5.124, 0.0], [-3.143, 0.0, 5.444], [6.286, 0.0, 0.0]], "atoms_ang": ["Ga 0.042 2.575 1.790", "N 1.572 1.793 0.907", "N 0.083 4.520 1.767", "Ga 4.715 -0.007 0.925", "Ga 3.101 2.575 1.790", "N 4.715 1.940 0.915", "N 3.061 4.520 1.767", "Ga -0.016 -0.007 3.620", "Ga -1.572 2.575 4.585", "N -0.007 1.940 3.625", "N -1.572 4.520 4.632", "Ga 3.159 -0.007 3.620", "Ga 1.572 2.562 4.537", "N 3.150 1.940 3.625", "N 1.572 4.496 4.537", "Be 1.572 0.017 0.907"]}}, "path_r2SCAN": {"columns": ["strain_percent", "stress_GPa", "energy_meV_per_atom", "volume_change_percent", "strain_along_z_percent", "the_Be–N_bond_that_stretches_most_ang", "gap_eV"], "rows": ["0.0 | 0.0 | 0.0 | 0.0 | 0.0 | 1.828 | 0.0", "1.4 | 1.33 | 0.6 | 0.0 | 0.0 | 1.828 | 0.0", "3.5 | 3.34 | 4.0 | 0.0 | 0.0 | 1.83 | 0.0", "7.0 | 6.61 | 16.0 | -0.1 | 0.1 | 1.839 | 0.0", "10.5 | 9.76 | 35.7 | -0.3 | 0.2 | 1.853 | 0.0", "14.0 | 12.8 | 62.9 | -0.5 | 0.5 | 1.871 | 0.0", "17.5 | 15.4 | 97.1 | -0.8 | 0.9 | 1.893 | 0.0", "21.0 | 17.5 | 137.1 | -1.2 | 1.4 | 1.919 | 0.0", "24.5 | 18.9 | 181.5 | -1.6 | 1.9 | 1.948 | 0.0", "26.2 | 19.2 | 205.0 | -1.9 | 2.3 | 2.017 | 0.0", "27.1 | 19.2 | 216.7 | -2.0 | 2.5 | 2.053 | 0.0", "27.6 | 17.7 | 220.0 | -0.8 | 3.5 | 2.552 | 0.0"]}, "path_PBEsol_strain_percent_and_stress_GPa": "0.0 0.0; 1.4 1.25; 3.5 3.13; 7.0 6.2; 10.5 9.15; 14.0 12.0; 17.5 14.4; 21.0 16.4; 24.5 17.6; 27.0 17.9; 28.0 18.0; 29.8 17.5", "path_RPBE_strain_percent_and_stress_GPa": "0.0 0.0; 1.4 1.22; 3.5 3.02; 7.0 5.97; 10.5 8.79; 14.0 11.4; 17.5 13.8; 21.0 15.6; 24.5 16.9; 28.0 17.4; 29.8 17.4; 31.5 16.7", "at_the_highest_stress_r2SCAN": {"space_group": "P1 (1)", "stresses_xx_yy_zz_yz_xz_xy_GPa_tension_positive": [0.02, 0.0, -0.04, -0.01, 19.2, 0.01], "bonds_in_the_cell_with_their_lengths_unstrained_and_here_ang": ["1 Be–N: 1.83 to 2.05", "2 Ga–N: 1.94 to 2.01", "1 Ga–N: 1.95 to 2.02", "1 Be–N: 1.83 to 1.89", "1 Ga–N: 1.93 to 1.99", "1 Ga–N: 1.94 to 2.00", "3 Ga–N: 1.93 to 1.98", "9 more sets", "1 Ga–N: 1.95 to 1.92", "1 Be–N: 1.78 to 1.72", "1 Be–N: 1.83 to 1.73"], "structure": {"cell_ang": [[-0.026, 5.083, 0.0], [-1.553, 0.04, 5.579], [6.059, 0.0, 0.0]], "atoms_ang": ["Ga 0.450 2.580 1.868", "N 1.871 1.777 0.858", "N 0.402 4.511 1.894", "Ga 4.852 0.010 0.902", "Ga 3.403 2.557 1.844", "N 4.922 1.942 0.828", "N 3.286 4.492 1.911", "Ga 1.040 0.028 3.721", "Ga -0.347 2.563 4.725", "N 1.120 1.958 3.637", "N -0.459 4.492 4.784", "Ga 4.097 0.002 3.656", "Ga 2.695 2.571 4.656", "N 4.163 1.937 3.600", "N 2.595 4.492 4.729", "Be 1.775 0.067 1.021"]}}, "gaps_there_on_HSE06's_mesh_eV": {"HSE06": 0.0, "r2SCAN": 0.0}, "notes_on_the_results": {"doubts": ["For this guest, a path was followed on if its first peak came at under 77% of the strain of the pure host's, and not 65%."]}, "run_times": ["r²SCAN relaxation of the crystal, in VASP, 2 runs (4 atoms): 76 to 266 s each on 16 vCPUs (AMD EPYC).", "r²SCAN relaxations of the crystal with its guest, in VASP (16 atoms): 1,492 s on 32 vCPUs (AMD EPYC).", "r²SCAN relaxation of the crystal, in VASP, 2 runs (16 atoms): 1,971 to 11,485 s each on 32 vCPUs (AMD EPYC, Intel Xeon).", "r²SCAN relaxations along the path, in VASP, 16 runs (16 atoms): 1,220 to 8,932 s each on 32 vCPUs (AMD EPYC, Intel Xeon).", "r²SCAN relaxations along the path, in VASP, 5 runs (4 atoms): 1,262 to 1,467 s each on 16 vCPUs (AMD EPYC).", "r²SCAN phonons and stiffness of the unstrained crystal, in VASP (32 atoms): 2,977 s on 32 vCPUs (AMD EPYC).", "r²SCAN phonons and stiffness of the strained crystal, in VASP (32 atoms): 3,511 s on 32 vCPUs (Intel Xeon).", "r²SCAN single point at the peak, and a trial of moments, in VASP (16 atoms): 3,086 s on 32 vCPUs (Intel Xeon).", "HSE06 single point at the peak, in VASP (16 atoms): 1,517 s on 32 vCPUs (Intel Xeon).", "r²SCAN single point at the peak, in VASP (16 atoms): 74 s on 32 vCPUs (AMD EPYC).", "PBEsol relaxation of the crystal, in VASP (16 atoms): 290 s on 32 vCPUs (AMD EPYC).", "PBEsol relaxations along the path, in VASP, 5 runs (16 atoms): 1,284 to 4,445 s each on 32 vCPUs (AMD EPYC, Intel Xeon).", "PBEsol relaxation of the crystal, in VASP (4 atoms): 56 s on 16 vCPUs (Intel Xeon).", "PBEsol relaxations along the path, in VASP (4 atoms): 1,203 s on 16 vCPUs (AMD EPYC).", "RPBE relaxation of the crystal, in VASP (16 atoms): 272 s on 32 vCPUs (AMD EPYC).", "RPBE relaxations along the path, in VASP, 4 runs (16 atoms): 1,322 to 1,664 s each on 32 vCPUs (AMD EPYC, Intel Xeon).", "RPBE relaxation of the crystal, in VASP (4 atoms): 56 s on 16 vCPUs (AMD EPYC).", "RPBE relaxations along the path, in VASP (4 atoms): 1,207 s on 16 vCPUs (Intel Xeon)."]}